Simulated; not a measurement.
{"subject": "Segregation of Be to the Σ3 (112)[1-10] symmetric tilt boundary of Mo (bcc)", "series": ["Guests at the Σ3 (112)[1-10] symmetric tilt boundary of Mo (bcc), in which the guest changes", "Be at the grain boundaries of Mo (bcc), in which the boundary changes", "Be at the Σ3 (112)[1-10] symmetric tilt boundary of bcc metals, in which the host changes"], "method": "Plane-wave PAW r²SCAN, at a cutoff of 450 eV, with no spin–orbit coupling, zero-point energy or entropy. The periodic cell has 120 sites and one guest for every 0.73 nm² of the boundary, 8.9 Å from its images. Its size is fixed, and its second boundary, whose atoms are held, is 12.9 Å away. The learned potential PET-MAD proposed forms at the boundary from 42 starts. r²SCAN relaxed 4 of those forms, mostly the likeliest to be lowest. The perfect crystal, in a cell of 128 sites, was searched likewise. The starts had the guest both on sites and in holes, and an atom that it replaces goes to the perfect crystal. A guest beside a vacancy wasn't tried, and a large one may lie lower there. Relaxations ran to 0.015 eV/Å, looser than the program's default, on 6 k-points with a Gaussian smearing of 0.25 eV. Each energy is a single point on 30 k-points, at a smearing of 0.15 eV, with a search for lower electronic states, extrapolated to no smearing. In those the program solves a few k-points and interpolates to the rest, which isn't its default, and the search's trials take a coarser mesh. The other cells' meshes are about as dense. The other methods are such single points on r²SCAN's lowest structures, scaled to their own volume of Mo: PBEsol (300 eV, lengths × 0.9932) and RPBE (300 eV, lengths × 1.008). Neighbours are an element's atoms up to 1.25 times as far as its nearest. A Bader charge is left out where the program warned that the basins are ill-defined. A segregation energy is a form's energy less that of the guest's lowest form in the perfect crystal, so a negative one means that the boundary binds it. Whether the guest would dissolve or precipitate isn't tested.", "known_errors": "In our tests on 14 cases in metals, twice the area moved the lowest segregation energy by 0.04 eV on average (6% of the mean size, and at most 0.20 eV), and the change in the work of separation by 0.05 eV on average (5% of the mean size, and at most 0.39 eV). Harder searches on other potentials found a form over 0.05 eV lower, in the bulk or at the boundary, in none of 40 random cases, and on the faces in 1 of 40.", "lab_check": "This sort missed its lab check, of segregation energies in metals. Differences between guests' enthalpies in one metal were off by 0.43 eV, or 139% of their measured size. The median of three of our higher-energy boundaries stood for a polycrystal. Ours is the lowest site's energy at 0 K, while a measurement is made hot, and averages over many sites.", "clean_boundary": {"method": "r²SCAN", "crystal": "bcc", "sigma": 3, "disorientation_deg": 60.0, "energy_J_m2": 0.627, "excess_volume_A": 0.07, "work_of_separation_J_m2": 5.64, "roomiest_hole_radius_A": 1.95, "roomiest_hole_radius_in_the_bulk_A": 1.76, "repeat_in_coincidence_cells": 1, "found_by": "A search of 3,682 trials on interatomic potentials, ranked by the learned PET-MAD, varied the grains' slide, the boundary's number of atoms and its repeat, at the crystal's composition. r²SCAN relaxed the lowest candidates, and this is the lowest of those that ended soundly, or the simplest that ties with it."}, "in_the_perfect_crystal": [{"form": "in place of Mo", "r²SCAN": {"site_without_the_guest": {"neighbours": "14 Mo at a mean 2.91 Å", "Voronoi_volume_A3": 15.6}, "guest_to_neighbours_A": {"Mo": [2.73, 2.73, 2.73, 2.73, 2.73, 2.73, 2.73, 2.73, 3.09, 3.09, 3.1, 3.1, 3.1, 3.1]}, "guest_Voronoi_volume_A3": 15.4, "largest_move_of_the_host_A": 0.06, "guest_Bader_charge_e": 0.71}}], "at_the_boundary": [{"form": "in place of Mo, 1.4 Å from the plane", "such_places_per_nm2": 16.45, "r²SCAN": {"site_without_the_guest": {"neighbours": "13 Mo at a mean 2.89 Å", "Voronoi_volume_A3": 15.9}, "guest_to_neighbours_A": {"Mo": [2.6, 2.66, 2.66, 2.69, 2.7, 2.73, 2.8, 2.81, 2.96, 3.04, 3.05, 3.17, 3.18]}, "guest_Voronoi_volume_A3": 15.3, "largest_move_of_the_host_A": 0.13, "guest_Bader_charge_e": 0.66, "segregation_energy_eV": -0.18}}, {"form": "in place of Mo, 2.6 Å from the plane (the tightest site)", "such_places_per_nm2": 16.45, "r²SCAN": {"site_without_the_guest": {"neighbours": "14 Mo at a mean 2.91 Å", "Voronoi_volume_A3": 15.6}, "guest_to_neighbours_A": {"Mo": [2.7, 2.72, 2.72, 2.73, 2.73, 2.73, 2.75, 2.76, 3.08, 3.08, 3.08, 3.08, 3.08, 3.16]}, "guest_Voronoi_volume_A3": 15.4, "largest_move_of_the_host_A": 0.08, "guest_Bader_charge_e": 0.68, "segregation_energy_eV": 0.12}}, {"form": "in place of Mo, on the plane (the roomiest site)", "such_places_per_nm2": 8.22, "r²SCAN": {"site_without_the_guest": {"neighbours": "14 Mo at a mean 2.94 Å", "Voronoi_volume_A3": 16.2}, "guest_to_neighbours_A": {"Mo": [2.7, 2.72, 2.73, 2.73, 2.75, 2.76, 2.77, 2.77, 3.08, 3.08, 3.1, 3.1, 3.17, 3.2]}, "guest_Voronoi_volume_A3": 15.8, "largest_move_of_the_host_A": 0.06, "guest_Bader_charge_e": 0.71, "segregation_energy_eV": 0.14}}, {"form": "interstitial, on the plane", "such_places_per_nm2": 8.22, "r²SCAN": {"nearest_site_of_the_clean_cell_A": 1.89, "guest_to_neighbours_A": {"Mo": [2.11, 2.11, 2.17, 2.17, 2.3, 2.3]}, "guest_Voronoi_volume_A3": 10.5, "largest_move_of_the_host_A": 0.23, "guest_Bader_charge_e": 1.02, "segregation_energy_eV": 1.72}}], "lowest_form": {"segregation_energy_eV": {"r²SCAN": -0.18, "PBEsol": -0.12, "RPBE": -0.14}, "agreement": "The methods agree on the sign. In r²SCAN, PBEsol and RPBE the boundary binds the guest. They span 0.06 eV, or 33% of the largest."}, "cohesion": {"method": "The cell is parted at the weakest cut that was found for the clean boundary (others may be as weak) by 13 Å of vacuum, with a dipole correction, and relaxed. The change in the work of separation is the guest's energy on the faces less that in its lowest form at the boundary (Rice and Wang's measure), so a positive one strengthens it and a negative one embrittles it. This is ideal brittle parting, with no plasticity, and it matters only as far as the guest gathers there. r²SCAN relaxed 3 of the potential's forms on the faces.", "lab_check": "This sort passed its lab check, of the sign of a guest's effect on cohesion in metals. Most of those measurements are loose, and the size of the change is unchecked.", "with_the_guest_in_its_lowest_form_on_or_just_under_either_face": {"form": "in place of Mo, 0.3 Å beneath the outermost plane of a face", "r²SCAN": {"site_without_the_guest": {"neighbours": "8 Mo at a mean 2.80 Å"}, "guest_to_neighbours_A": {"Mo": [2.38, 2.53, 2.53, 2.63, 2.73, 2.89, 2.97]}, "largest_move_of_the_host_A": 0.09, "change_in_work_function_eV": 0.04, "segregation_energy_eV": -0.99}, "change_in_work_of_separation_eV_per_guest": {"r²SCAN": -0.81, "PBEsol": -0.79, "RPBE": -0.69}, "at_this_coverage": {"r²SCAN": {"J_m2": -0.18, "percent_of_the_clean_work": -3.2}}, "agreement": "The methods agree on the sign. In r²SCAN, PBEsol and RPBE it lowers the work of separation of the boundary. They span 0.12 eV, or 15% of the largest."}, "with_the_guest_left_where_that_cut_finds_it": {"form": "in place of Mo, 0.3 Å beneath the outermost plane of a face", "r²SCAN": {"site_without_the_guest": {"neighbours": "8 Mo at a mean 2.80 Å"}, "guest_to_neighbours_A": {"Mo": [2.38, 2.53, 2.53, 2.63, 2.73, 2.9]}, "largest_move_of_the_host_A": 0.1, "change_in_work_function_eV": 0.05, "segregation_energy_eV": -0.96}, "change_in_work_of_separation_eV_per_guest": {"r²SCAN": -0.78, "PBEsol": -0.76, "RPBE": -0.67}, "at_this_coverage": {"r²SCAN": {"J_m2": -0.17, "percent_of_the_clean_work": -3.0}}, "agreement": "The methods agree on the sign. In r²SCAN, PBEsol and RPBE it lowers the work of this parting, which isn't the easiest. They span 0.11 eV, or 14% of the largest."}}, "structure": {"about": "The lowest form at the boundary, relaxed in r²SCAN, in Å, from the guest outwards. The boundary is normal to z.", "cell": [[8.912, 0.0, 0.0], [4.456, 8.186, 0.0], [0.0, 0.0, 25.87]], "atoms": "Be 0.00 0.00 0.00; Mo 0.00 -0.91 -2.44; Mo 2.23 0.91 -1.14; Mo -2.23 0.91 -1.14; Mo 0.00 -0.03 2.69; Mo 0.00 -2.69 0.11; Mo 0.00 2.73 0.12; Mo 2.20 -0.94 1.45; Mo -2.21 -0.94 1.45; Mo 0.00 1.79 -2.36; Mo 2.18 -1.80 -1.12; Mo -2.19 -1.80 -1.12; Mo 2.21 1.78 1.43; Mo -2.22 1.78 1.43; Mo 0.00 2.72 2.82; Mo 0.00 -2.77 2.82; Mo -2.23 0.01 -3.70; Mo 2.24 0.01 -3.70; Mo 0.00 -3.64 -2.42; Mo 2.23 3.64 -1.14; Mo -2.23 3.64 -1.14; Mo 4.45 0.00 0.09; Mo 2.22 -3.66 1.47; Mo -2.23 -3.66 1.47; Mo 2.21 0.88 4.06; Mo -2.22 0.88 4.06; Mo 2.22 -1.85 4.05; Mo -2.23 -1.85 4.05; Mo 0.00 0.91 -5.00; Mo -2.22 2.73 -3.70; Mo 2.22 2.73 -3.70; Mo -2.23 -2.73 -3.70; Mo 2.23 -2.73 -3.70; Mo -4.46 -0.91 -2.42; Mo -4.46 -2.72 0.12; Mo 4.45 2.76 0.11; Mo -4.46 -0.03 2.80; Mo 0.00 -1.82 -4.99; Mo 4.46 1.83 -2.42; Mo 0.00 -0.93 5.32; Mo 0.00 1.79 5.32; Mo 2.22 3.60 4.06; Mo -2.23 3.60 4.06; Mo 4.45 2.68 2.81; Mo -4.46 -2.74 2.81; Mo 0.00 3.62 -4.98; Mo -4.46 -3.62 -2.41; Mo 0.00 -3.66 5.35; Mo 2.23 -0.92 -6.29; Mo -2.23 -0.92 -6.29; Mo 4.46 0.91 -4.99; Mo 2.23 1.81 -6.28; Mo -2.23 1.81 -6.28; Mo -4.45 -1.82 -5.00; Mo 2.23 -0.02 6.62; Mo -2.23 -0.02 6.62; Mo -4.46 -0.92 5.34; Mo 4.45 1.80 5.34; Mo -2.23 2.71 6.63; Mo 2.22 2.71 6.63; Mo 2.23 -2.75 6.63; Mo -2.23 -2.75 6.63; Mo 0.00 -0.02 -7.56; Mo 2.23 -3.64 -6.28; Mo -2.23 -3.64 -6.29; Mo 4.46 3.64 -4.99; Mo -4.46 -3.65 5.35; Mo 0.00 0.89 7.92; Mo 0.00 2.72 -7.57; Mo 0.00 -2.75 -7.57; Mo 0.00 -1.84 7.92; Mo 0.00 3.61 7.91; Mo -4.46 -0.02 -7.57; Mo 4.46 0.89 7.92; Mo -2.23 0.91 -8.86; Mo 2.23 0.91 -8.86; Mo 4.46 2.71 -7.57; Mo -4.46 -2.75 -7.57; Mo -4.46 -1.84 7.92; Mo -2.23 -1.82 -8.86; Mo 2.23 -1.82 -8.86; Mo 2.23 -0.93 9.21; Mo -2.23 -0.93 9.21; Mo 2.23 1.80 9.21; Mo -2.23 1.80 9.21; Mo 4.46 3.62 7.92; Mo 2.23 3.64 -8.86; Mo -2.23 3.63 -8.86; Mo 0.00 -0.93 -10.12; Mo 2.23 -3.66 9.21; Mo -2.23 -3.66 9.21; Mo 0.00 1.80 -10.12; Mo 0.00 -0.02 10.49; Mo 0.00 -3.65 -10.12; Mo 0.00 2.70 10.49; Mo 0.00 -2.75 10.49; Mo -4.45 -0.93 -10.12; Mo 4.46 1.80 -10.12; Mo -4.46 -0.02 10.49; Mo -4.45 -3.65 -10.12; Mo -2.23 0.00 -11.47; Mo 2.23 0.00 -11.47; Mo 4.46 2.70 10.49; Mo -4.46 -2.76 10.49; Mo -2.23 2.73 -11.47; Mo -2.23 -2.73 -11.47; Mo 2.23 2.73 -11.47; Mo 2.23 -2.73 -11.47; Mo -2.23 0.90 11.78; Mo 2.23 0.90 11.78; Mo -2.23 -1.83 11.78; Mo 2.23 -1.83 11.78; Mo -2.23 3.63 11.78; Mo 2.23 3.63 11.78; Mo 0.00 -0.93 -12.83; Mo 0.00 1.80 -12.83; Mo 0.00 -3.65 -12.83; Mo -4.45 -0.93 -12.83; Mo 4.46 1.80 -12.83; Mo -4.45 -3.65 -12.83"}, "run_times": ["relaxations with the learned potential PET-MAD, which propose the guest's sites, 4 runs (120 to 128 atoms): 108 to 133 s each on 16 vCPUs (AMD EPYC).", "r²SCAN relaxation, 9 runs (120 to 129 atoms): 176 to 581 s each on 8 vCPUs (AMD EPYC, Intel Xeon).", "r²SCAN single point, with a search for lower electronic states, in the DFT code, 7 runs (120 to 128 atoms): 340 to 1,949 s each on 16 vCPUs (AMD EPYC, AMD EPYC 9755, Intel Xeon).", "PBEsol stresses of the perfect crystal, for its lattice, in the DFT code (1 atoms): 5 s on 16 vCPUs (AMD EPYC).", "PBEsol single point, with a search for lower electronic states, in the DFT code, 3 runs (120 to 128 atoms): 144 to 357 s each on 16 vCPUs (AMD EPYC, Intel Xeon).", "RPBE stresses of the perfect crystal, for its lattice, in the DFT code (1 atoms): 4 s on 16 vCPUs (AMD EPYC).", "RPBE single point, with a search for lower electronic states, in the DFT code, 3 runs (120 to 128 atoms): 100 to 302 s each on 16 vCPUs (AMD EPYC, Intel Xeon).", "PBEsol single point, with a search for lower electronic states, in the DFT code, 3 runs (120 atoms): 19 to 30 s each on one H100.", "RPBE single point, with a search for lower electronic states, in the DFT code, 3 runs (120 atoms): 23 to 32 s each on one H100.", "r²SCAN relaxation, in which at least one calculation stopped for want of memory, 5 runs: 344 to 989 s each on 8 vCPUs (AMD EPYC, AMD EPYC 9755, Intel Xeon 6975P-C).", "r²SCAN relaxation (120 atoms): 177 s on 16 vCPUs (AMD EPYC).", "r²SCAN relaxation, 4 runs (120 to 121 atoms): 15 to 22 s each on one H100.", "r²SCAN single point, with a search for lower electronic states, in the DFT code (120 atoms): 69 s on one H200.", "r²SCAN single point, with a search for lower electronic states, in the DFT code, 2 runs (120 atoms): 71 to 80 s each on one H100.", "PBEsol single point, with a search for lower electronic states, in the DFT code (120 atoms): 33 s on one H200.", "RPBE single point, with a search for lower electronic states, in the DFT code (120 atoms): 29 s on one H200."]}